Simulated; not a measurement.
{"material": "I-43d Bi₄Ge₃O₁₂(110) on F-43m CdSe(110)", "family": "junctions of semiconductors and insulators", "design": {"substrate": "CdSe F-43m", "film": "Bi4Ge3O12", "fit": 1}, "method": "One abrupt interface between two stoichiometric slabs in vacuum, at 0 K, with the film strained to the substrate. Indices are on the axes of each space group's standard setting. Each crystal was relaxed beforehand in r²SCAN+rVV10 in VASP. The learned potential PET-MAD ranked its faces and endings, and with D3 chose the arrangement, and but for magnetic metals and some other magnets set the film's thinning and inner displacements and each slab's far face, which DFT holds as they are. r²SCAN+rVV10 in our DFT code (PAW, 480 eV, dipole correction) relaxed up to 6 Å on each side of the interface, and the same atoms of each slab alone, for up to three pairs of endings. The values are those of the pair with the highest work of separation less the cost of its two cuts, which is the potential's less what the bare slabs gain in DFT. That pair's bare film is then compared, by its shape, with a table, made once beforehand, of the substrates that this library's calculations relaxed for the same cut of its face. Here the most like of them lies clearly above the lowest in a cell that tiles this one, of those with no more paired anions. So the film is also started from that lowest slab, strained to fit, and relaxed and run in the same way as the search's. It ends 0.16 J/m² lower, so the work of separation, the film's bare levels and the dipole are that film's. The field that carries the film's band edges to the interface in the joined cell is still fitted with the search's own film. Band edges are those of the unstrained bulk crystals in HSE06, plus any spin–orbit shift, lined up by the atoms' potentials in each slab's middle, and followed to the interface along any field there. The spin–orbit shifts of Bi₄Ge₃O₁₂ are HSE06's own, on that build. They're how far the whole zone's edges move, against the mean potential, when the coupling is turned on. The spin–orbit shifts of CdSe are from r²SCAN in VASP.", "check_against_measurements": {"summary": "The valence offsets were compared with published measurements on 103 pairs, whatever face was measured, and the conduction offsets on 40, many of them derived from measured gaps. They were 0.91 and 0.93 eV off (root mean square). Half of the valence offsets were within 0.38 eV, but 19 missed by over 1 eV, and the worst by 3.9 eV. Sorted afterwards, those with a face that is said to be made neutral by a partly filled plane, or with a warning of a field, did no better than predicting no change, and those with a gap of over 6 eV were about 1.2 eV off. The work and the dipole are unchecked. About a fifth of the library was added after this comparison: most of its magnets, ordered alloys and semimetals, every crystal of over 24 atoms, and those with Pr, Nd or a noble gas.", "properties": {"valence offset": {"bar": "missed, with a mean error in a change of 0.92 eV, against a bar of 0.35 and 1.76 for predicting no change", "least_change_taken_as_resolved": "0.95 eV"}, "conduction offset": {"bar": "missed, with a mean error in a change of 0.70 eV, against a bar of 0.35 and 1.42 for predicting no change", "least_change_taken_as_resolved": "0.95 eV"}}}, "known_limit": "Our DFT code often warns that a k-mesh, which is shifted off Γ, lacks the crystal's symmetry. For 107 bulk crystals with that warning, the HSE06 gaps were within 0.1 eV of VASP's. Its effect on the slabs is untested.", "warnings": ["Only those faces of Bi₄Ge₃O₁₂ that have small cells were tried, so it may have one of lower energy.", "Nothing tests how far the two crystals would react in time, or whether this interface could be grown. Other faces, endings or oxygen contents can give very different values."], "caution": "Some of these results are doubtful; see the notes after them.", "substrate": {"formula": "CdSe", "space_group": "F-43m", "lattice_lengths_A": [6.111, 6.111, 6.111], "face": "(110)", "cells_in_the_ending": 1, "outer_planes_before_relaxing": "CdSe, CdSe at 2.2 Å", "on_the_relaxed_bare_face": "each element's outermost atom lies at a depth of 0.0 Å for Se and 0.7 Å for Cd", "hse06_gap_eV": 1.39, "r2scan_rvv10_gap_without_spin_orbit_coupling_eV": 1.01, "spin_orbit_coupling_included": true, "bare_ionisation_energy_eV": 6.19, "bare_electron_affinity_eV": 4.79}, "film": {"formula": "Bi4Ge3O12", "space_group": "I-43d", "lattice_lengths_A": [10.468, 10.468, 10.468], "face": "(110)", "cells_in_the_ending": 1, "outer_planes_before_relaxing": "Bi, O₂ at 0.5 Å, GeO₂ at 1.1 Å, BiO at 1.3 Å (the cut goes through a plane of Bi₂, and leaves it partly filled, with Bi)", "on_the_relaxed_bare_face": "each element's outermost atom lies at a depth of 0.0 Å for O, 0.8 Å for Bi and 1.3 Å for Ge", "note": "The lattice lengths are the unstrained crystal's, and the bare levels the strained film's.", "hse06_gap_eV": 4.44, "r2scan_rvv10_gap_without_spin_orbit_coupling_eV": 4.15, "spin_orbit_coupling_included": true, "bare_ionisation_energy_eV": 7.27, "bare_electron_affinity_eV": 2.83}, "fit": "2 cells of Bi₄Ge₃O₁₂(110) on 6 of CdSe(110), with [001] along [1-1-1], in 158.4 Å² and 322 atoms; the film is strained by +1.1% and +1.1% in the plane and −0.4% along its normal", "values": {"valence_offset_eV": -1.46, "conduction_offset_eV": 1.59, "work_of_separation_J_per_m2": 0.36, "shortest_distance_across_A": 2.2, "interface_dipole_eV": null, "alignment": "straddling (type I), with the lower conduction edge in CdSe and the higher valence edge in CdSe"}, "standard_errors": {"valence_offset_eV": 0.03, "conduction_offset_eV": 0.03, "work_of_separation_J_per_m2": 0.04, "shortest_distance_across_A": 0.01, "interface_dipole_eV": null}, "definitions": {"valence_offset_eV": "The film's valence edge less the substrate's.", "conduction_offset_eV": "The film's conduction edge less the substrate's.", "work_of_separation_J_per_m2": "The energy to part the interface into two relaxed slabs, with the film still strained.", "shortest_distance_across_A": "The shortest distance between an atom of the substrate and one of the film.", "interface_dipole_eV": "How far joining raises the film's levels against the substrate's, from where a common vacuum level puts them.", "standard_errors": "Rough allowances for tied endings or joined cells, a field in a slab, charge in r²SCAN's bands or a semimetal's gap on the k-mesh. They aren't statistical, and leave out the method's own error."}, "search": ["the learned potential PET-MAD, with D3's dispersion, relaxed 64 placings of 2 pairs of endings, and has a work of separation of 0.49 J/m² for this one, against its own bare slabs", "CdSe ends, before relaxing and in one cell of its face, in CdSe, CdSe at 2.2 Å", "Bi₄Ge₃O₁₂ ends, before relaxing and in one cell of its face, in Bi, O₂ at 0.5 Å, GeO₂ at 1.1 Å, BiO at 1.3 Å (the cut goes through a plane of Bi₂, and leaves it partly filled, with Bi)"], "other_endings": ["with Bi₄Ge₃O₁₂ ending in O, Bi at 0.6 Å, O at 1.0 Å, GeO₂ at 1.7 Å (the cut goes through a plane of GeO₂, and leaves it partly filled, with O), the search's own cells rank 0.04 J/m² behind in the same DFT, and that pair was taken no further", "another pair of endings ties with the first, in this ranking or in the potential's alone, so its values could have come first"], "bonding": "shortest distance across 2.20 Å (O–Cd, the film's atom first); contacts within 1.17 times their covalent radii and 0.7 Å of both atoms' shortest: O–Cd 3.8 per nm² at 2.20–2.35 Å, Ge–Se 0.6 per nm² at 2.37 Å, Bi–Se 0.6 per nm² at 2.74 Å", "structure": {"cell_A": [[8.642, 6.111, 0.0], [-8.642, 12.222, 0.0], [0.0, 0.0, 56.0]], "symbols": "Cd Se Cd Se Cd Se Cd Se Cd Se Cd Se Cd Se Cd Se Cd Se Cd Se Cd Se Cd Se Cd Se Cd Se Cd Se Cd Se Cd Se Cd Se Cd Se Cd Se Cd Se Cd Se Cd Se Cd Se Cd Se Cd Se Cd Se Cd Se Cd Se Cd Se Cd Se Cd Se Cd Se Cd Se Cd Se Cd Se Cd Se Cd Se Cd Se Cd Se Cd Se Cd Se Cd Se Cd Se Cd Se Cd Se Cd Se Cd Se Cd Se Cd Se Cd Se Cd Se Cd Se Cd Se Cd Se Cd Se Cd Se Cd Se Cd Se Cd Se Cd Se Cd Se Cd Se Cd Se Cd Se Cd Se Bi O O Ge O O Bi O O Ge O O Bi O O Ge O O Bi Bi O O Ge O O Bi O O Ge O O Bi O O Ge O O Bi Bi O O Ge O O Bi O O Ge O O Bi O O Ge O O Bi Bi O O Ge O O Bi O O Ge O O Bi O O Ge O O Bi Bi O O Ge O O Bi O O Ge O O Bi O O Ge O O Bi Bi O O Ge O O Bi O O Ge O O Bi O O Ge O O Bi Bi O O Ge O O Bi O O Ge O O Bi O O Ge O O Bi Bi O O Ge O O Bi O O Ge O O Bi O O Ge O O Bi Bi O O Ge O O Bi O O Ge O O Bi O O Ge O O Bi Bi O O Ge O O Bi O O Ge O O Bi O O Ge O O Bi", "substrate_atoms": 132, "positions_from_the_learned_potential_A": [[-4.32, 6.59, 8.33], [-2.15, 7.8, 7.6], [-2.16, 9.18, 9.83], [-4.32, 10.71, 10.0], [-4.32, 6.15, 12.15], [-2.16, 7.68, 12.06], [-2.16, 9.17, 14.26], [-4.32, 10.69, 14.26], [4.32, 12.22, 16.42], [-2.16, 7.64, 16.42], [-2.16, 9.17, 18.58], [-4.32, 10.69, 18.58], [4.32, 12.22, 20.74], [-2.16, 7.64, 20.74], [-2.16, 9.17, 22.9], [-4.32, 10.69, 22.9], [-4.3, 6.13, 25.01], [-2.17, 7.71, 25.1], [-1.98, 9.33, 27.24], [-4.26, 10.81, 27.32], [-4.27, 6.54, 28.5], [-2.27, 7.83, 29.37], [-4.32, 12.7, 8.33], [-2.15, 13.91, 7.6], [-2.16, 15.29, 9.83], [4.32, 4.6, 10.0], [-4.32, 12.26, 12.15], [-2.16, 13.8, 12.06], [-2.16, 15.28, 14.26], [4.32, 4.58, 14.26], [-4.32, 12.22, 16.42], [-2.16, 13.75, 16.42], [-2.16, 15.28, 18.58], [4.32, 4.58, 18.58], [-4.32, 12.22, 20.74], [-2.16, 13.75, 20.74], [-2.16, 15.28, 22.9], [4.32, 4.58, 22.9], [-4.32, 12.22, 25.08], [-2.08, 13.62, 24.94], [-2.03, 15.2, 26.97], [4.39, 4.44, 27.19], [-3.7, 12.57, 29.14], [-2.03, 14.44, 29.43], [0.0, 0.48, 8.33], [2.17, 1.69, 7.6], [2.17, 3.07, 9.83], [0.0, 4.6, 10.0], [0.01, 0.04, 12.15], [2.16, 1.57, 12.06], [2.16, 3.06, 14.26], [-0.0, 4.58, 14.26], [0.0, 0.0, 16.42], [-6.48, 13.75, 16.42], [2.16, 3.06, 18.58], [-0.0, 4.58, 18.58], [-0.0, 0.0, 20.74], [2.16, 1.53, 20.74], [2.16, 3.06, 22.9], [-0.0, 4.58, 22.9], [0.03, 0.11, 24.96], [2.2, 1.59, 25.1], [2.05, 3.26, 27.17], [-0.19, 4.55, 27.25], [8.35, 6.01, 29.11], [-6.51, 13.61, 29.18], [0.0, 6.59, 8.33], [2.17, 7.8, 7.6], [2.17, 9.18, 9.83], [0.0, 10.71, 10.0], [0.01, 6.15, 12.15], [2.16, 7.68, 12.06], [2.16, 9.17, 14.26], [0.0, 10.69, 14.26], [0.0, 6.11, 16.42], [2.16, 7.64, 16.42], [2.16, 9.17, 18.58], [0.0, 10.69, 18.58], [0.0, 6.11, 20.74], [2.16, 7.64, 20.74], [2.16, 9.17, 22.9], [0.0, 10.69, 22.9], [-0.06, 6.11, 25.09], [2.11, 7.61, 25.0], [1.9, 9.21, 27.13], [0.04, 10.95, 27.5], [-0.59, 5.82, 29.56], [1.97, 7.05, 28.62], [0.0, 12.7, 8.33], [2.17, 13.91, 7.6], [-6.48, 9.18, 9.83], [0.0, 16.82, 10.0], [0.01, 12.26, 12.15], [2.16, 13.8, 12.06], [2.16, 15.28, 14.26], [-0.0, 16.8, 14.26], [0.0, 12.22, 16.42], [2.16, 13.75, 16.42], [2.16, 15.28, 18.58], [-0.0, 16.8, 18.58], [0.0, 12.22, 20.74], [2.16, 13.75, 20.74], [2.16, 15.28, 22.9], [-0.0, 16.8, 22.9], [0.12, 12.09, 25.17], [2.2, 13.79, 25.11], [-6.43, 9.17, 27.32], [0.08, 16.78, 27.01], [0.13, 13.4, 30.49], [2.48, 14.11, 29.63], [4.33, 6.59, 8.33], [6.49, 7.8, 7.6], [-2.16, 3.07, 9.83], [4.32, 10.71, 10.0], [4.33, 6.15, 12.15], [6.49, 7.68, 12.06], [-2.16, 3.06, 14.26], [4.32, 10.69, 14.26], [4.32, 6.11, 16.42], [6.48, 7.64, 16.42], [-2.16, 3.06, 18.58], [4.32, 10.69, 18.58], [4.32, 6.11, 20.74], [6.48, 7.64, 20.74], [-2.16, 3.06, 22.9], [4.32, 10.69, 22.9], [4.24, 6.05, 25.1], [6.42, 7.58, 25.02], [6.43, 8.99, 27.23], [4.24, 10.54, 27.09], [4.45, 6.26, 29.13], [6.49, 7.71, 29.5], [-6.77, 11.78, 48.24], [0.08, 16.83, 48.12], [-3.17, 4.75, 48.4], [4.26, 5.94, 46.91], [4.1, 4.56, 47.88], [-5.73, 10.11, 47.06], [-1.74, 3.35, 47.74], [-0.28, 13.96, 47.28], [1.58, 1.82, 47.88], [-0.45, 15.66, 46.92], [5.7, 6.9, 46.94], [-2.1, 16.05, 46.44], [-3.93, 15.0, 46.82], [-7.05, 12.21, 46.18], [-0.57, 1.94, 45.95], [1.15, 1.76, 46.19], [5.9, 9.96, 45.91], [0.47, 15.84, 45.4], [-6.23, 10.68, 44.85], [6.9, 6.29, 45.26], [4.5, 5.37, 45.06], [1.85, 2.58, 44.83], [5.46, 9.43, 44.3], [-4.91, 12.68, 44.08], [5.79, 7.73, 44.04], [0.18, 13.87, 44.05], [2.15, 14.72, 43.61], [-7.56, 11.88, 43.6], [3.79, 4.94, 43.43], [-2.21, 4.25, 43.2], [3.86, 3.24, 43.02], [-6.27, 13.87, 42.84], [7.13, 5.78, 42.8], [-0.41, 15.46, 42.65], [0.0, 17.16, 42.52], [0.77, 3.6, 42.23], [4.31, 5.79, 41.99], [5.96, 7.18, 41.59], [-2.69, 14.82, 41.59], [4.31, 10.38, 41.19], [-7.87, 11.24, 40.95], [0.0, 3.41, 40.66], [-0.41, 1.71, 40.53], [-1.51, 4.25, 40.39], [-6.27, 9.29, 40.35], [3.86, 7.82, 40.16], [6.43, 5.78, 39.99], [3.79, 9.52, 39.75], [1.14, 13.25, 39.51], [-6.44, 13.22, 39.35], [-8.43, 12.34, 39.15], [-2.94, 15.45, 39.11], [-4.98, 8.17, 38.97], [5.41, 4.94, 38.83], [-7.11, 10.18, 38.54], [4.78, 9.72, 38.31], [-2.01, 13.88, 37.91], [2.31, 12.35, 37.9], [0.46, 2.08, 37.5], [5.85, 5.6, 37.27], [1.09, 15.63, 36.98], [-0.66, 15.81, 36.84], [1.38, 13.92, 36.7], [4.53, 7.76, 36.66], [6.53, 8.63, 36.46], [-3.18, 14.78, 36.3], [-0.55, 1.91, 36.07], [-6.52, 10.41, 35.88], [8.21, 6.27, 35.79], [-1.93, 16.93, 35.43], [2.8, 2.65, 35.44], [3.84, 9.41, 35.48], [4.28, 11.07, 35.12], [5.21, 6.96, 34.57], [0.1, 2.54, 34.56], [1.63, 13.45, 34.09], [-7.14, 12.0, 34.44], [-0.01, 16.74, 33.85], [4.95, 11.01, 33.49], [4.15, 6.52, 33.25], [3.94, 4.79, 33.46], [-5.98, 10.37, 33.09], [-1.7, 3.36, 32.39], [-0.01, 14.35, 32.5], [2.41, 2.86, 32.53], [-0.47, 16.04, 32.28], [4.16, 6.77, 31.48], [-2.12, 16.54, 32.22], [4.64, 3.36, 31.9], [-7.27, 12.58, 32.06], [-0.0, 2.95, 31.18], [1.41, 1.99, 31.4], [-2.17, 4.88, 31.02], [0.39, 16.6, 30.82], [-6.12, 11.01, 31.0], [1.87, 8.73, 48.24], [0.08, 7.67, 48.12], [-3.17, 13.91, 48.4], [-4.38, 9.0, 46.91], [-4.54, 7.61, 47.88], [2.91, 7.05, 47.06], [-1.74, 12.52, 47.74], [-0.28, 4.8, 47.28], [1.58, 10.99, 47.88], [-0.45, 6.5, 46.92], [-2.94, 9.96, 46.94], [-2.1, 6.89, 46.44], [-3.93, 5.83, 46.82], [1.59, 9.16, 46.18], [-0.57, 11.11, 45.95], [1.15, 10.92, 46.19], [-2.74, 13.02, 45.91], [0.47, 6.67, 45.4], [2.41, 7.62, 44.85], [-1.74, 9.35, 45.26], [-4.14, 8.42, 45.06], [1.85, 11.75, 44.83], [-3.18, 12.49, 44.3], [3.74, 9.62, 44.08], [-2.85, 10.79, 44.04], [0.18, 4.7, 44.05], [2.15, 5.55, 43.61], [1.08, 8.82, 43.6], [-4.85, 8.0, 43.43], [-2.21, 13.42, 43.2], [3.86, 12.4, 43.02], [2.37, 10.81, 42.84], [-1.52, 8.83, 42.8], [-0.41, 6.29, 42.65], [0.0, 8.0, 42.52], [0.77, 12.77, 42.23], [-4.33, 8.85, 41.99], [-2.68, 10.24, 41.59], [-2.69, 5.66, 41.59], [-4.33, 13.43, 41.19], [0.77, 8.19, 40.95], [0.0, 12.58, 40.66], [-0.41, 10.88, 40.53], [-1.51, 13.42, 40.39], [2.37, 6.23, 40.35], [-4.78, 10.87, 40.16], [-2.21, 8.83, 39.99], [-4.85, 12.58, 39.75], [1.14, 4.09, 39.51], [2.21, 10.16, 39.35], [0.21, 9.29, 39.15], [-2.94, 6.28, 39.11], [3.66, 5.12, 38.97], [-3.23, 7.99, 38.83], [1.53, 7.12, 38.54], [-3.86, 12.78, 38.31], [-2.01, 4.71, 37.91], [2.31, 3.18, 37.9], [0.46, 11.25, 37.5], [-2.79, 8.65, 37.27], [1.09, 6.46, 36.98], [-0.66, 6.65, 36.84], [1.38, 4.76, 36.7], [-4.11, 10.82, 36.66], [-2.12, 11.69, 36.46], [-3.18, 5.62, 36.3], [-0.57, 11.03, 36.08], [2.23, 7.29, 35.97], [-0.5, 9.32, 35.81], [-1.97, 7.7, 35.49], [2.77, 11.95, 35.34], [-4.58, 12.38, 35.17], [-4.29, 14.11, 35.14], [-3.59, 9.76, 34.82], [-0.06, 11.65, 34.43], [1.63, 4.1, 34.27], [1.58, 8.86, 34.64], [0.07, 7.28, 34.32], [-3.51, 14.38, 33.58], [-4.46, 9.44, 33.34], [-4.92, 7.78, 33.32], [2.62, 7.43, 33.32], [-2.86, 11.98, 32.73], [-0.54, 4.9, 33.32], [1.7, 12.03, 32.47], [-0.5, 6.6, 32.83], [-3.54, 10.08, 32.02], [-2.11, 7.32, 32.74], [-3.71, 6.3, 31.83], [0.58, 9.37, 32.55], [-0.97, 11.66, 31.59], [0.28, 11.05, 32.66], [-4.23, 12.66, 31.33], [0.57, 6.66, 31.43], [2.24, 8.06, 31.19]], "relaxed_positions_A": [[-4.32, 6.59, 8.33], [-2.15, 7.8, 7.6], [-2.16, 9.18, 9.83], [-4.32, 10.71, 10.0], [-4.32, 6.15, 12.15], [-2.16, 7.68, 12.06], [-2.16, 9.17, 14.26], [-4.32, 10.69, 14.26], [4.32, 12.22, 16.42], [-2.16, 7.64, 16.42], [-2.16, 9.17, 18.58], [-4.32, 10.69, 18.58], [4.32, 12.22, 20.74], [-2.16, 7.64, 20.74], [-2.16, 9.17, 22.9], [-4.32, 10.69, 22.9], [-4.29, 6.11, 25.03], [-2.18, 7.73, 25.13], [-1.97, 9.36, 27.26], [-4.25, 10.83, 27.33], [-4.29, 6.56, 28.44], [-2.24, 7.8, 29.37], [-4.32, 12.7, 8.33], [-2.15, 13.91, 7.6], [-2.16, 15.29, 9.83], [4.32, 4.6, 10.0], [-4.32, 12.26, 12.15], [-2.16, 13.8, 12.06], [-2.16, 15.28, 14.26], [4.32, 4.58, 14.26], [-4.32, 12.22, 16.42], [-2.16, 13.75, 16.42], [-2.16, 15.28, 18.58], [4.32, 4.58, 18.58], [-4.32, 12.22, 20.74], [-2.16, 13.75, 20.74], [-2.16, 15.28, 22.9], [4.32, 4.58, 22.9], [-4.32, 12.21, 25.07], [-2.08, 13.62, 24.94], [-1.98, 15.23, 26.95], [4.39, 4.43, 27.16], [-3.82, 12.73, 29.07], [-2.04, 14.5, 29.45], [0.0, 0.48, 8.33], [2.17, 1.69, 7.6], [2.17, 3.07, 9.83], [0.0, 4.6, 10.0], [0.01, 0.04, 12.15], [2.16, 1.57, 12.06], [2.16, 3.06, 14.26], [0.0, 4.58, 14.26], [0.0, 0.0, 16.42], [-6.48, 13.75, 16.42], [2.16, 3.06, 18.58], [0.0, 4.58, 18.58], [0.0, 0.0, 20.74], [2.16, 1.53, 20.74], [2.16, 3.06, 22.9], [0.0, 4.58, 22.9], [0.02, 0.1, 24.97], [2.19, 1.58, 25.08], [2.05, 3.24, 27.15], [-0.19, 4.53, 27.24], [8.19, 5.71, 29.4], [-6.56, 13.64, 29.17], [0.0, 6.59, 8.33], [2.17, 7.8, 7.6], [2.17, 9.18, 9.83], [0.0, 10.71, 10.0], [0.01, 6.15, 12.15], [2.16, 7.68, 12.06], [2.16, 9.17, 14.26], [0.0, 10.69, 14.26], [0.0, 6.11, 16.42], [2.16, 7.64, 16.42], [2.16, 9.17, 18.58], [0.0, 10.69, 18.58], [0.0, 6.11, 20.74], [2.16, 7.64, 20.74], [2.16, 9.17, 22.9], [0.0, 10.69, 22.9], [-0.09, 6.11, 25.08], [2.09, 7.62, 25.0], [1.91, 9.2, 27.14], [0.06, 10.97, 27.54], [-0.58, 5.75, 29.58], [1.99, 7.0, 28.65], [0.0, 12.7, 8.33], [2.17, 13.91, 7.6], [-6.48, 9.18, 9.83], [0.0, 16.82, 10.0], [0.01, 12.26, 12.15], [2.16, 13.8, 12.06], [2.16, 15.28, 14.26], [0.0, 16.8, 14.26], [0.0, 12.22, 16.42], [2.16, 13.75, 16.42], [2.16, 15.28, 18.58], [0.0, 16.8, 18.58], [0.0, 12.22, 20.74], [2.16, 13.75, 20.74], [2.16, 15.28, 22.9], [0.0, 16.8, 22.9], [0.12, 12.1, 25.17], [2.21, 13.79, 25.11], [-6.44, 9.2, 27.31], [0.09, 16.85, 27.08], [0.11, 13.37, 30.42], [2.47, 14.08, 29.61], [4.33, 6.59, 8.33], [6.49, 7.8, 7.6], [-2.16, 3.07, 9.83], [4.32, 10.71, 10.0], [4.33, 6.15, 12.15], [6.49, 7.68, 12.06], [-2.16, 3.06, 14.26], [4.32, 10.69, 14.26], [4.32, 6.11, 16.42], [6.48, 7.64, 16.42], [-2.16, 3.06, 18.58], [4.32, 10.69, 18.58], [4.32, 6.11, 20.74], [6.48, 7.64, 20.74], [-2.16, 3.06, 22.9], [4.32, 10.69, 22.9], [4.22, 6.06, 25.08], [6.41, 7.57, 25.0], [6.47, 8.94, 27.23], [4.27, 10.5, 27.1], [4.46, 6.26, 29.06], [6.52, 7.65, 29.51], [-6.78, 11.79, 48.21], [0.07, 16.84, 48.09], [-3.18, 4.76, 48.37], [4.25, 5.95, 46.88], [4.09, 4.57, 47.85], [-5.73, 10.12, 47.03], [-1.75, 3.36, 47.71], [-0.28, 13.97, 47.26], [1.57, 1.83, 47.85], [-0.45, 15.67, 46.89], [5.7, 6.91, 46.91], [-2.1, 16.06, 46.41], [-3.94, 15.01, 46.79], [-7.06, 12.22, 46.15], [-0.58, 1.95, 45.92], [1.15, 1.77, 46.16], [5.89, 9.97, 45.88], [0.46, 15.85, 45.37], [-6.24, 10.69, 44.82], [6.9, 6.3, 45.23], [4.49, 5.38, 45.03], [1.84, 2.59, 44.8], [5.45, 9.44, 44.28], [-4.91, 12.69, 44.06], [5.78, 7.74, 44.01], [0.17, 13.88, 44.02], [2.15, 14.73, 43.58], [-7.57, 11.89, 43.58], [3.78, 4.95, 43.41], [-2.22, 4.26, 43.17], [3.86, 3.25, 43.0], [-6.28, 13.88, 42.81], [7.12, 5.79, 42.77], [-0.41, 15.47, 42.63], [-0.0, 17.17, 42.49], [0.76, 3.61, 42.2], [4.3, 5.8, 41.96], [5.95, 7.19, 41.56], [-2.69, 14.83, 41.57], [4.31, 10.39, 41.17], [-7.88, 11.25, 40.93], [-0.01, 3.42, 40.64], [-0.42, 1.72, 40.5], [-1.52, 4.26, 40.36], [-6.28, 9.3, 40.32], [3.86, 7.83, 40.13], [6.43, 5.79, 39.96], [3.78, 9.53, 39.72], [1.14, 13.26, 39.48], [-6.44, 13.23, 39.32], [-8.43, 12.35, 39.12], [-2.95, 15.46, 39.09], [-4.99, 8.18, 38.94], [5.4, 4.95, 38.8], [-7.12, 10.19, 38.51], [4.77, 9.73, 38.28], [-2.02, 13.89, 37.88], [2.3, 12.36, 37.88], [0.45, 2.09, 37.47], [5.84, 5.61, 37.24], [1.08, 15.64, 36.95], [-0.66, 15.82, 36.82], [1.37, 13.93, 36.67], [4.53, 7.77, 36.63], [6.52, 8.64, 36.44], [-3.18, 14.79, 36.27], [-0.55, 1.9, 36.04], [-6.52, 10.41, 35.84], [8.2, 6.26, 35.79], [-1.94, 16.93, 35.42], [2.78, 2.64, 35.43], [3.84, 9.43, 35.48], [4.3, 11.08, 35.1], [5.19, 6.99, 34.56], [0.09, 2.53, 34.53], [1.68, 13.47, 34.08], [-7.14, 11.98, 34.42], [-0.0, 16.67, 33.9], [4.96, 11.02, 33.47], [4.13, 6.51, 33.26], [3.95, 4.78, 33.54], [-5.97, 10.4, 33.1], [-1.72, 3.34, 32.41], [-0.16, 14.29, 32.47], [2.38, 2.94, 32.5], [-0.49, 15.99, 32.33], [4.12, 6.67, 31.48], [-2.12, 16.62, 32.28], [4.62, 3.47, 31.94], [-7.24, 12.61, 32.06], [-0.03, 2.96, 31.19], [1.41, 2.02, 31.37], [-2.17, 4.86, 31.02], [0.39, 16.55, 30.89], [-6.03, 11.06, 31.02], [1.87, 8.74, 48.21], [0.07, 7.68, 48.09], [-3.18, 13.92, 48.37], [-4.39, 9.01, 46.88], [-4.55, 7.63, 47.85], [2.91, 7.06, 47.03], [-1.75, 12.53, 47.71], [-0.28, 4.81, 47.26], [1.57, 11.0, 47.85], [-0.45, 6.51, 46.89], [-2.95, 9.97, 46.91], [-2.1, 6.9, 46.41], [-3.94, 5.84, 46.79], [1.58, 9.17, 46.15], [-0.58, 11.12, 45.92], [1.15, 10.93, 46.16], [-2.75, 13.03, 45.88], [0.46, 6.68, 45.37], [2.41, 7.63, 44.82], [-1.75, 9.36, 45.23], [-4.15, 8.43, 45.03], [1.84, 11.76, 44.8], [-3.19, 12.5, 44.28], [3.73, 9.63, 44.06], [-2.86, 10.8, 44.01], [0.17, 4.71, 44.02], [2.15, 5.56, 43.58], [1.08, 8.83, 43.58], [-4.86, 8.01, 43.41], [-2.22, 13.43, 43.17], [3.86, 12.41, 43.0], [2.37, 10.82, 42.81], [-1.52, 8.84, 42.77], [-0.41, 6.3, 42.63], [-0.0, 8.01, 42.49], [0.76, 12.78, 42.2], [-4.34, 8.86, 41.96], [-2.69, 10.25, 41.56], [-2.69, 5.67, 41.57], [-4.34, 13.44, 41.17], [0.77, 8.2, 40.93], [-0.01, 12.59, 40.64], [-0.42, 10.89, 40.5], [-1.52, 13.43, 40.36], [2.36, 6.24, 40.32], [-4.79, 10.88, 40.13], [-2.22, 8.84, 39.96], [-4.86, 12.59, 39.72], [1.14, 4.1, 39.48], [2.2, 10.17, 39.32], [0.21, 9.3, 39.12], [-2.95, 6.29, 39.09], [3.66, 5.13, 38.94], [-3.24, 8.0, 38.8], [1.52, 7.13, 38.51], [-3.87, 12.79, 38.28], [-2.02, 4.72, 37.88], [2.3, 3.19, 37.88], [0.45, 11.26, 37.47], [-2.8, 8.66, 37.24], [1.08, 6.47, 36.95], [-0.66, 6.66, 36.82], [1.37, 4.77, 36.67], [-4.12, 10.83, 36.63], [-2.12, 11.7, 36.44], [-3.18, 5.63, 36.27], [-0.58, 11.02, 36.05], [2.23, 7.29, 35.94], [-0.49, 9.3, 35.84], [-1.97, 7.71, 35.46], [2.8, 11.97, 35.3], [-4.59, 12.39, 35.15], [-4.3, 14.12, 35.11], [-3.56, 9.78, 34.81], [-0.08, 11.65, 34.41], [1.6, 4.1, 34.27], [1.57, 8.86, 34.62], [0.1, 7.26, 34.29], [-3.54, 14.38, 33.53], [-4.45, 9.45, 33.36], [-4.89, 7.77, 33.31], [2.62, 7.46, 33.32], [-2.84, 12.03, 32.68], [-0.55, 4.87, 33.33], [1.72, 12.05, 32.45], [-0.47, 6.56, 32.8], [-3.53, 10.06, 32.02], [-2.07, 7.28, 32.68], [-3.68, 6.28, 31.79], [0.59, 9.38, 32.51], [-0.96, 11.64, 31.56], [0.29, 11.07, 32.65], [-4.24, 12.62, 31.27], [0.6, 6.64, 31.41], [2.26, 8.04, 31.18]], "largest_force_eV_per_A": 0.031}, "notes_on_the_results": {"warnings": ["Bi₄Ge₃O₁₂'s bare levels, and so the dipole, are those of its partly filled plane, and may be far from a real surface's. So may the line-up, where the crystals hardly bond.", "The joined cell has rearranged, moving an atom of Cd in CdSe by 1.5 Å and an atom of O in Bi₄Ge₃O₁₂ by 1.6 Å, and another search could end elsewhere.", "Alone, the slab of Bi₄Ge₃O₁₂ has rearranged, moving an atom of O by 2.8 Å. Its bare levels are that slab's, and the work is measured against it.", "The joined cell is the search's own, and wasn't started again from the lower bare film, so it may not be the lowest. A lower one would have a higher work, and could have another line-up and dipole.", "The comparison with measurements had each search's own bare slabs and joined cell, so it doesn't test a work that is found this way.", "The comparison with measurements had no search of the whole zone, and took every spin–orbit shift from r²SCAN, so it doesn't test how the edges of Bi₄Ge₃O₁₂ are found here."], "why_null": "Values of interface_dipole_eV that aren't known to be sound are left out."}, "run_times": ["structure search with the learned potential PET-MAD and D3 (322 atoms): 1,557 s on 16 vCPUs (AMD EPYC).", "r²SCAN+rVV10 potentials and edges of a bulk crystal in our DFT code, 2 runs (2 to 38 atoms): 6 to 28 s each on 16 vCPUs (AMD EPYC, Intel Xeon).", "HSE06 band edges of a bulk crystal in our DFT code (2 atoms): 11 s on 16 vCPUs (Intel Xeon).", "HSE06 band edges of a bulk crystal in our DFT code (38 atoms): 45 s on 60 vCPUs (AMD EPYC).", "r²SCAN+rVV10 relaxation of a slab in our DFT code, 2 runs (322 atoms): 1,029 to 1,172 s each on 60 vCPUs (Intel Xeon).", "r²SCAN+rVV10 single point of a slab in our DFT code, 2 runs (322 atoms): 396 to 527 s each on 60 vCPUs (Intel Xeon).", "r²SCAN+rVV10 relaxation of a slab in our DFT code, 3 runs (132 to 190 atoms): 83 to 476 s each on 16 vCPUs (AMD EPYC, Intel Xeon).", "r²SCAN+rVV10 single point of a slab in our DFT code, 3 runs (132 to 190 atoms): 77 to 388 s each on 16 vCPUs (AMD EPYC, Intel Xeon).", "r²SCAN+rVV10 relaxation of the film that starts from the table's slab in our DFT code (190 atoms): 1,061 s on 16 vCPUs (Intel Xeon).", "r²SCAN+rVV10 single point of the film that starts from the table's slab in our DFT code (190 atoms): 142 s on 16 vCPUs (Intel Xeon).", "HSE06 band edges of CdSe, at listed points and over the zone, in our DFT code (2 atoms): 10 s on 16 vCPUs (AMD EPYC).", "HSE06 band edges of Bi₄Ge₃O₁₂, at listed points and over the zone, in our DFT code (38 atoms): 43 s on 16 vCPUs (AMD EPYC).", "HSE06 band edges of Bi₄Ge₃O₁₂ over the zone, without and with spin–orbit coupling, each started from r²SCAN, in our DFT code (38 atoms): 4,048 s on 16 vCPUs (Intel Xeon)."]}